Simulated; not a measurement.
{"series": "Adsorption of the chlorosilanes on hydroxylated hexagonal La₂O₃(0001), with 10.0 OH per nm²", "what_changes": "the number of Cl", "about": "These values are gathered from the members' own records, and the series may have further members that aren't given here. A pair of members is compared in the methods that have both. The methods disagree on it if two put it in opposite orders, each by more than any stated margin, and it's otherwise too close to tell if one is within that margin. Signs are counted likewise. A percentage is null where the mean size is within the margin. Agreement between methods doesn't show that they're right.", "quantities": [{"quantity": "adsorption energy, in eV", "methods_and_checks": ["Plane-wave PAW DFT, with one adsorbate in a periodic slab's cell. A learned potential proposed the poses, r²SCAN+rVV10 relaxed the best, and the other functionals took its lowest structure, which they relaxed again on metals and left as it was elsewhere, so another form may be lower in them. Each value is for the lowest structure found in which the adsorbate stays whole, counted from the clean slab and the free adsorbate, and is negative for binding. A member that reacted in every start, or in effect in its lowest structure, is missing. Reactions weren't searched for and no barrier was calculated, so a member with no remark on a lower product may be only metastable too. Members can also differ in their cell, as each one's coverage shows, and unlike surfaces in their slab's thickness and in how fully they're ended."], "members": [{"member": "SiH4", "note": "0.8 per nm²; Si bonded to the surface's O at 1.94 Å; counted from a metastable form of the clean slab; its class is unchecked against measurements", "r²SCAN+rVV10": -0.39, "rev-vdW-DF2": -0.25, "RPBE-D3": -0.23, "HSE06-D3": -0.56, "ωB97M-V": -0.38}, {"member": "SiH2Cl2", "note": "0.8 per nm²; Si bonded to the surface's O at 1.64 Å, hydrogen-bonded, with 1 Si–Cl bond much stretched, with 2 La–O bonds of the slab opened; counted from a metastable form of the clean slab; the search also met a lower product of a reaction, at -3.37 eV in r²SCAN+rVV10; its class is unchecked against measurements; its own record has a doubt", "r²SCAN+rVV10": -2.05, "rev-vdW-DF2": -1.82, "RPBE-D3": -1.75, "HSE06-D3": -2.31, "ωB97M-V": -2.0}, {"member": "SiHCl3", "note": "0.8 per nm²; Si bonded to the surface's O at 1.78 Å, hydrogen-bonded; counted from a metastable form of the clean slab; the search also met a lower product of a reaction, at -2.82 eV in r²SCAN+rVV10; its class is unchecked against measurements", "r²SCAN+rVV10": -2.19, "rev-vdW-DF2": -1.88, "RPBE-D3": -1.83, "HSE06-D3": -2.52, "ωB97M-V": -2.19}, {"member": "SiCl4", "note": "0.8 per nm²; Si bonded to the surface's O at 1.60 Å, hydrogen-bonded, with 1 O–H bond of the slab opened; counted from a metastable form of the clean slab; the search also met a lower product of a reaction, at -3.16 eV in r²SCAN+rVV10; its class is unchecked against measurements", "r²SCAN+rVV10": -2.57, "rev-vdW-DF2": -2.28, "RPBE-D3": -2.1, "HSE06-D3": -2.87, "ωB97M-V": -2.56}], "agreement": {"margin": 0.05, "all methods": {"on_each_member's_sign": {"agree": 4, "disagree": 0}, "on_each_pair's_order": {"agree": 6, "disagree": 0}}, "rev-vdW-DF2 against r²SCAN+rVV10": {"on_each_member's_sign": {"agree": 4, "disagree": 0}, "on_each_pair's_order": {"agree": 6, "disagree": 0}, "mean_difference": 0.242, "mean_absolute_difference_as_percent_of_the_mean_size": 13.5, "mean_absolute_difference_in_changes_between_members_as_percent_of_their_mean_size": 8.5}, "RPBE-D3 against r²SCAN+rVV10": {"on_each_member's_sign": {"agree": 4, "disagree": 0}, "on_each_pair's_order": {"agree": 6, "disagree": 0}, "mean_difference": 0.322, "mean_absolute_difference_as_percent_of_the_mean_size": 17.9, "mean_absolute_difference_in_changes_between_members_as_percent_of_their_mean_size": 14.8}, "HSE06-D3 against r²SCAN+rVV10": {"on_each_member's_sign": {"agree": 4, "disagree": 0}, "on_each_pair's_order": {"agree": 6, "disagree": 0}, "mean_difference": -0.265, "mean_absolute_difference_as_percent_of_the_mean_size": 14.7, "mean_absolute_difference_in_changes_between_members_as_percent_of_their_mean_size": 7.8}, "ωB97M-V against r²SCAN+rVV10": {"on_each_member's_sign": {"agree": 4, "disagree": 0}, "on_each_pair's_order": {"agree": 6, "disagree": 0}, "mean_difference": 0.0175, "mean_absolute_difference_as_percent_of_the_mean_size": 1.0, "mean_absolute_difference_in_changes_between_members_as_percent_of_their_mean_size": 2.2}}}]}